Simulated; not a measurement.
{"formula": "Ba3Ga2As4", "space_group": "C2/c", "property": "band gap", "method": {"name": "HSE06, without phonons or spin–orbit coupling, but for the values that name the coupling", "program": "dft", "known_error": "In our tests on 150 semiconductors to which it gave 1 to 4 eV, HSE06 missed the measured gap by 0.3 eV on average, and was up to about 1 eV too narrow in ionic ones."}, "notes": ["HSE06's band edges were sought on its k-mesh, at points where the ground state's bands lie at or near their edges, and where its own levels pointed to a narrower gap. So a place that symmetry doesn't fix is usually taken from those bands, and is only rough.", "Coordinates of k are in the reciprocal axes of the conventional cell."], "values": {"band_gap_eV": 1.43, "gap_type": "indirect", "valence_top_at": "Γ", "conduction_bottom_at": "near k = (0.45, 0, 0.01)", "least_direct_gap_eV": 1.46, "least_direct_gap_at": "Γ", "band_gap_with_spin_orbit_eV": 1.39}, "structure": {"cell": {"a": 13.88, "b": 10.774, "c": 7.183, "beta": 94.09}, "sites": [["Ba", "4e", 0, 0.1028, 0.25], ["Ba", "8f", 0.131, 0.3743, 0.5767], ["Ga", "8f", 0.203, 0.1206, 0.9343], ["As", "8f", 0.1205, 0.3174, 0.0319], ["As", "8f", 0.1628, 0.0771, 0.596]], "relaxed_in": "r²SCAN+rVV10", "starting_structure": "a guess, made by putting other elements into another crystal's structure, and relaxing or resizing it with learned potentials"}, "ground_state": {"method": "r²SCAN+rVV10", "program": "dft", "energy_above_hull_meV_per_atom": 12, "band_gap_eV": 1.14, "magnetic_order": "none"}, "notes_on_the_results": {"notes": ["At their nearest, the two edges' k-points lie 0.20 Å⁻¹ apart.", "The gap with spin–orbit coupling is HSE06's, less the 0.04 eV that the coupling takes from the gap in r²SCAN on this structure."]}, "run_times": {"this_property": ["HSE06 single point with band energies (18 atoms, 36 k-points, bands at 6 k-points): 66 s on 32 vCPUs (AMD EPYC).", "r²SCAN single point (18 atoms, 24 k-points): 15 s on 4 vCPUs (AMD EPYC).", "r²SCAN single point (18 atoms, 80 k-points): 15 s on 16 vCPUs (AMD EPYC).", "r²SCAN single point with band energies, 2 runs (18 atoms, 24 k-points): 16 s (bands at 27 k-points) and 19 s (bands at 50 k-points) on 16 vCPUs (AMD EPYC).", "r²SCAN+SOC single point with band energies (18 atoms, 24 k-points, with a search for the band edges over many further k-points): 29 s on 16 vCPUs (AMD EPYC).", "Together these used 57 vCPU-minutes.", "Of these, the runs added for a study of the band edges with spin–orbit coupling (methods run: r²SCAN, r²SCAN+SOC) used 22 vCPU-minutes.", "A calculation may also rest on runs that weren't added for it."]}}